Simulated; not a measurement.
{"property": "nucleation of a metal on a surface: a small cluster, flat against heaped", "metal": "Nb", "atoms": 5, "substrate": "bare GaAs(110)", "series": ["Nb clusters on bare GaAs(110), by the number of atoms", "Clusters of 5 atoms on bare GaAs(110), by the metal", "Clusters of 5 Nb atoms, by the substrate"], "slab": "The slab was cut from the bulk crystal, with 5 atomic layers and a bare, relaxed back. The lowest 2 are held. Its cell has 60 atoms.", "method": "Plane-wave PAW DFT, with a dipole correction, a 2×2 k-mesh shifted off Γ and 0.03 eV of Gaussian smearing, from which the energies are extrapolated to none. r²SCAN+rVV10 (cutoff 450 eV) chose the structures. PBEsol (420 eV) and rev-vdW-DF2 (420 eV) relaxed those again wherever they give a value, with no wider search. All are on r²SCAN+rVV10's lattice. In the DFT code each final energy had a search for lower electronic states with collinear spins, which doesn't try every magnetic order. There is no spin–orbit, zero-point or thermal term, and no vibrations were calculated. The free atom is in each method's lowest state, which needn't be the real atom's.", "search": "The learned potentials PET-MAD-S v1.6.0 and PET-OMat-S v1.0.0 (with D3) and a third one relaxed 570 random, grown and altered starts, some of them as deep as the lone adatom, and any that split or came within 4.3 Å of its periodic image was dropped. r²SCAN+rVV10 at 450 eV on a 1×1 k-mesh shifted off Γ began to relax 36 of their low structures, and went on with 7, of which 5 had the full settings. A potential also chose some of the relaxations' steps, but every structure here ends on DFT's own forces (at most 0.06 eV/Å, or 0.08 in the other relaxed methods). In PBEsol and rev-vdW-DF2 the lone adatom is a lower one, at another site or spin than the one that is printed, from a separate search for its diffusion in the same cell. The clusters had no such search, so that is left out of the agreement on the binding's sign.", "definitions": "A cluster is heaped if an atom sits on top of others, or stands over 1.2 Å above one and clearly further from the slab, so an upright one counts. Any other is called flat, and can be tilted, puckered or even three-dimensional. Either may be a saddle. One under which a bond of the slab has parted counts apart, as reacted. Reactions, alloying and defects weren't searched for. But for their difference, the energies are of the lower of flat and heaped, and a positive binding is a gain.", "known_errors": "This method missed our own marks against measurements. In r²SCAN+rVV10, dimers' binding on metals had a median error of 47% (0.09 eV; always guessing the measured median gives 34%), too strong in 6 of 14, with the right sign in 10 of 11 changes over 0.1 eV. Lone atoms' binding, nearly all on metals, had a median error of 26% (0.53 eV; always guessing the measured median gives 15%), too strong in 21 of 26, with the right sign in 48 of 62 changes over 0.1 eV. Whether the flat cluster of six is the lower gave the observed wetting in 50 of 59 pairs, and wrongly said 'wets' in 9 and 'does not wet' in 0, while guessing that metals alone are wetted gets 50. No nitride, silica or passivated face was among these. A search of twice the effort from another seed, on 25 random pairs of this sort, ended over 0.1 eV lower for 8 of 129 structures and as much higher for 1 (by at most 1.2 eV, or 11% of that one's binding against free atoms). It found 6 forms that the first hadn't, and missed 3. With a denser mesh (and a metal one layer thicker) or a wider sheet, the binding per atom of 12 clusters of four against free atoms moved by at most 0.09 eV (2%). Heaped less flat moved by at most 0.11 eV (10% of its mean size), but for one case whose new search missed the lowest heap, by 2.0 eV.", "doubts": ["Some of these results are doubtful; see the notes after them."], "note": "Its flat form's atoms differ in height by 1.5 Å, so that form isn't a level layer. Its heaped form reaches 1.5 Å deeper than the flat one, into the surface or a hollow of it, and so isn't a mound on top.", "energies_eV": {"heaped less flat, for the whole cluster (positive if flat is lower)": {"r²SCAN+rVV10": -0.78, "PBEsol": -1.36, "rev-vdW-DF2": -1.31}, "binding per atom, against lone adatoms": {"r²SCAN+rVV10": 1.09, "PBEsol": 1.27, "rev-vdW-DF2": 1.1}, "binding of the last atom, against a lone adatom": {"r²SCAN+rVV10": 2.06, "PBEsol": 2.16, "rev-vdW-DF2": 2.02}, "energy per atom over the bulk metal": {"r²SCAN+rVV10": 1.4, "PBEsol": 1.26, "rev-vdW-DF2": 1.3}, "binding per atom, against free atoms": {"r²SCAN+rVV10": 5.36, "PBEsol": 6.44, "rev-vdW-DF2": 6.05}, "binding against two clusters, of 3 and 2 atoms": {"r²SCAN+rVV10": 0.89, "PBEsol": 1.1}}, "agreement_on_the_sign": {"heaped less flat, for the whole cluster (positive if flat is lower)": "all 3 methods agree"}, "reacted_over_the_lowest_intact_in_r²SCAN+rVV10_eV": -2.0, "structures_in_r²SCAN+rVV10": {"surface_cell_ang": [[11.98, 0.0], [0.0, 11.3]], "flat": {"shape": "three-dimensional", "raised_atoms": 0, "distances_between_neighbours_ang": [2.56, 2.56, 2.65, 2.65, 2.93, 3.1, 3.22], "each_atom's_nearest_in_the_slab_ang": ["As 2.58, As 2.71, As 2.72, Ga 2.87, Ga 2.96", "As 2.61, Ga 2.65, Ga 2.65, As 2.78, As 2.79, Ga 2.79", "As 2.57, As 2.70, As 2.72, Ga 2.87, Ga 2.96", "As 2.57, Ga 2.83, Ga 2.84", "Ga 2.78, Ga 2.78"], "heights_over_the_clean_slab's_highest_atom_but_H_ang": [-0.1, -0.11, -0.1, 1.42, 1.23], "largest_move_of_a_slab_atom_but_H_ang": 1.27, "bader_charge_e": 3.16, "atoms'_Hirshfeld_moments_muB": [0.0, 1.6, 0.0, 0.2, 0.7], "moment_of_the_cell_muB": 3.0, "highest_filled_and_lowest_empty_level_on_the_mesh_from_the_vacuum_eV": [-4.27, -3.81], "binding_within_the_cluster_lifted_off_and_frozen_eV": 12.25, "binding_of_that_frozen_cluster_to_the_slab_eV": 13.77, "distance_to_its_periodic_image_ang": 5.8, "atoms_from_its_middle_ang": ["Nb -1.61 0.82 -0.57", "Nb -0.01 -3.31 -0.58", "Nb 1.61 0.82 -0.57", "Nb 0.00 -0.62 0.96", "Nb 0.00 2.30 0.76"], "nearest_slab_atoms_ang": ["As 0.00 -0.91 -1.60", "Ga -2.26 -2.06 0.03", "Ga 2.26 -2.07 0.02", "As 4.03 -0.38 -0.40", "As -4.03 -0.37 -0.40", "As 2.12 2.36 -2.75", "As -2.12 2.36 -2.75", "Ga -2.07 3.65 -0.51", "Ga 2.07 3.65 -0.51", "As -1.97 -3.49 -2.53", "As 1.97 -3.49 -2.53", "Ga 0.00 -5.08 -2.73", "As 0.00 -6.16 -0.47", "Ga 0.00 1.14 -3.03", "Ga 3.98 0.72 -2.70", "Ga -3.98 0.72 -2.70"]}, "heaped": {"shape": "three-dimensional", "raised_atoms": 1, "distances_between_neighbours_ang": [2.64, 2.64, 2.66, 2.66, 2.69, 2.95, 3.08, 3.09, 3.29], "each_atom's_nearest_in_the_slab_ang": ["As 2.64, As 2.67, As 2.71, Ga 2.85, Ga 2.86", "Ga 2.57, As 2.60, As 2.60, As 2.60", "As 2.72, Ga 2.74, Ga 2.74", "As 2.64, As 2.67, As 2.71, Ga 2.85, Ga 2.86", "As 2.48, Ga 2.82, Ga 2.82"], "heights_over_the_clean_slab's_highest_atom_but_H_ang": [-0.31, -1.64, 0.99, -0.31, 1.29], "largest_move_of_a_slab_atom_but_H_ang": 1.27, "bader_charge_e": 3.28, "atoms'_Hirshfeld_moments_muB": [0.0, 0.3, 0.0, 0.0, 0.1], "moment_of_the_cell_muB": 1.0, "highest_filled_and_lowest_empty_level_on_the_mesh_from_the_vacuum_eV": [-4.4, -4.0], "binding_within_the_cluster_lifted_off_and_frozen_eV": 14.28, "binding_of_that_frozen_cluster_to_the_slab_eV": 12.52, "distance_to_its_periodic_image_ang": 8.3, "atoms_from_its_middle_ang": ["Nb -1.64 -0.52 -0.32", "Nb 0.00 1.72 -1.64", "Nb 0.00 1.12 0.98", "Nb 1.65 -0.52 -0.31", "Nb 0.00 -1.81 1.29"], "nearest_slab_atoms_ang": ["As 0.00 -2.52 -1.09", "Ga 0.00 -0.65 -2.64", "As 0.00 3.68 0.07", "As -2.48 1.18 -2.20", "As 2.48 1.17 -2.21", "As 3.91 -1.85 0.00", "As -3.90 -1.85 0.00", "Ga -2.38 2.21 0.16", "Ga 2.38 2.21 0.16", "Ga 1.97 -3.63 0.41", "Ga -1.97 -3.63 0.41", "Ga -4.06 -0.73 -2.23", "Ga 4.06 -0.73 -2.23", "As 0.00 3.64 -4.15", "Ga 0.00 5.04 -2.05"]}, "reacted": {"shape": "three-dimensional", "distances_between_neighbours_ang": [2.51, 2.88, 2.92, 2.94, 2.95, 3.41], "each_atom's_nearest_in_the_slab_ang": ["As 2.58, As 2.63, As 2.63, As 2.75, Ga 2.86, Ga 2.92", "As 2.61, As 2.66, Ga 2.80, Ga 2.87, Ga 2.89, As 2.97", "Ga 2.53, As 2.55, Ga 2.67, Ga 2.70, As 2.75", "As 2.54, As 2.57, Ga 2.61, Ga 2.70", "As 2.49, As 2.49, Ga 2.50, Ga 2.64, As 2.72, Ga 2.78"], "heights_over_the_clean_slab's_highest_atom_but_H_ang": [-0.5, -0.63, 0.02, 1.51, -0.16], "slab_bonds_parted": {"As–Ga": 8}, "largest_move_of_a_slab_atom_but_H_ang": 3.63, "bader_charge_e": 4.44, "atoms'_Hirshfeld_moments_muB": [0.1, 0.0, 0.3, 0.0, 0.1], "moment_of_the_cell_muB": 1.0, "highest_filled_and_lowest_empty_level_on_the_mesh_from_the_vacuum_eV": [-4.67, -4.44], "distance_to_its_periodic_image_ang": 4.8, "atoms_from_its_middle_ang": ["Nb 1.50 0.88 -0.55", "Nb -1.42 1.00 -0.68", "Nb -3.37 -1.01 -0.03", "Nb -0.50 0.08 1.46", "Nb 3.78 -0.95 -0.21"], "nearest_slab_atoms_ang": ["As 1.82 -0.95 1.32", "As 6.17 -1.27 0.43", "Ga 3.77 -3.38 -0.82", "Ga -3.58 -3.43 -0.73", "As -2.96 0.69 1.83", "As 0.12 0.14 -2.60", "Ga -0.02 2.62 1.13", "As 2.08 3.38 0.02", "Ga 2.25 -1.34 -2.32", "As -1.99 3.54 -0.12", "Ga -2.10 -1.22 -2.36", "Ga -0.93 -2.15 0.01", "As 3.65 0.82 -2.27", "As -4.08 0.52 -2.20", "Ga 5.77 -0.89 -2.14", "Ga 4.21 1.80 0.05", "Ga -4.04 2.04 -0.06"]}}, "lone_adatom": {"binding_against_the_free_atom_eV": {"r²SCAN+rVV10": 4.27, "PBEsol": 5.17, "rev-vdW-DF2": 4.95}, "in_r²SCAN+rVV10": {"each_atom's_nearest_in_the_slab_ang": ["Ga 2.56, As 2.69, Ga 2.72, As 2.77, As 2.79, Ga 2.83"], "heights_over_the_clean_slab's_highest_atom_but_H_ang": [-0.26], "largest_move_of_a_slab_atom_but_H_ang": 1.01, "bader_charge_e": 0.97, "atoms'_Hirshfeld_moments_muB": [2.0], "moment_of_the_cell_muB": 3.0, "highest_filled_and_lowest_empty_level_on_the_mesh_from_the_vacuum_eV": [-4.69, -3.88]}}, "free_atom's_unpaired_electrons": {"r²SCAN+rVV10": 5.0, "PBEsol": 5.0, "rev-vdW-DF2": 5.0, "HSE06+D3(BJ)": 5.0}, "bulk_metal_cohesive_energy_eV": {"r²SCAN+rVV10": 6.76, "PBEsol": 7.7, "rev-vdW-DF2": 7.34}, "clean_slab_in_r²SCAN+rVV10": {"band_edges_from_the_vacuum_on_a_2x2_mesh_through_Gamma_eV": [-5.17, -4.16]}, "other_runs": "Those of the lone adatom, the clean slab and the other references are in this pair's record of two atoms, and each smaller cluster's in its own.", "notes_on_the_results": {"doubts": ["An atom of the heaped cluster lies 1.6 Å below the slab's highest atom but H, and so in the surface or a hollow of it.", "With 4 atoms a structure that is over 1 eV lower counts as reacted only because it stretches a bond by under 0.3 Å past our limit. So energies that use that size rest on that limit, and can jump between sizes or metals.", "The lone adatom is only metastable. A separate search found one that stretches or opens a bond of the surface, and is more strongly bound by 0.40 eV in PBEsol (7% of its binding) and 0.26 eV in rev-vdW-DF2 (5% of its binding).", "With 4 Nb a learned potential gave a lower structure that came too near its periodic image, such as an endless chain, so a larger cell may hold a lower and longer shape.", "With 2, 4 and 5 Nb a reacted structure lies lower in r²SCAN+rVV10, so the intact ones that the energies use are only metastable.", "The program questioned the state or energy of the free atom in PBEsol (fractionally_occupied_shell) and the free atom in rev-vdW-DF2 (fractionally_occupied_shell)."]}, "run_times": ["relaxations with a learned potential, and not DFT, 5 runs (65 atoms): 1 to 28 s each on one shared H100.", "search for a cluster's structures on the learned potential PET-MAD-S v1.6.0 (65 atoms): 569 s on 8 vCPUs (AMD EPYC).", "search for a cluster's structures on the learned potential PET-OMat-S v1.0.0 (65 atoms): 492 s on 8 vCPUs (AMD EPYC).", "r²SCAN+rVV10 points of a first look at a cluster, in the DFT code, 12 runs (65 atoms): 13 to 27 s each on one H100.", "r²SCAN+rVV10 points of a first look at a cluster (first steps chosen on PET-MAD-S v1.6.0, corrected to them), in the DFT code, 11 runs (65 atoms): 24 to 45 s each on one H100.", "r²SCAN+rVV10 points of a first look at a cluster (first steps chosen on PET-OMat-S v1.0.0, corrected to them), in the DFT code, 12 runs (65 atoms): 20 to 43 s each on one H100.", "r²SCAN+rVV10 points that relax a cluster, in the DFT code, 3 runs (65 atoms): 13 to 41 s each on one H100.", "r²SCAN+rVV10 points that relax a cluster (first steps chosen on PET-MAD-S v1.6.0, corrected to them), in the DFT code, 2 runs (65 atoms): 24 to 38 s each on one H100.", "r²SCAN+rVV10 points that relax a cluster (first steps chosen on PET-OMat-S v1.0.0, corrected to them), in the DFT code, 2 runs (65 atoms): 15 to 49 s each on one H100.", "r²SCAN+rVV10 points that relax a cluster, with the search for lower states, in the DFT code, 2 runs (65 atoms): 31 to 75 s each on one H100.", "r²SCAN+rVV10 points that relax a cluster, with the search for lower states (first steps chosen on PET-MAD-S v1.6.0, corrected to them), in the DFT code, 2 runs (65 atoms): 36 to 41 s each on one H100.", "r²SCAN+rVV10 points that relax a cluster, with the search for lower states (first steps chosen on PET-OMat-S v1.0.0, corrected to them), in the DFT code (65 atoms): 39 s on one H100.", "search for a cluster's structures at the lone adatom's depth, on the learned potential PET-MAD-S v1.6.0, 3 runs (65 atoms): 118 to 192 s each on 16 vCPUs (AMD EPYC, Intel Xeon).", "search for a cluster's structures at the lone adatom's depth, on the learned potential PET-OMat-S v1.0.0, 3 runs (65 atoms): 80 to 122 s each on 16 vCPUs (AMD EPYC, Intel Xeon).", "PBEsol points that relax a cluster, with the search for lower states, in the DFT code (65 atoms): 22 s on one H100.", "rev-vdW-DF2 points that relax a cluster, with the search for lower states, in the DFT code (65 atoms): 29 s on one H100.", "r²SCAN+rVV10 single points of a cluster lifted off its slab, with the search for lower states, in the DFT code, 2 runs (5 atoms): 21 to 26 s each on one H100.", "PBEsol points that relax a cluster, with the search for lower states (first steps chosen on PET-MAD-S v1.6.0, corrected to them), in the DFT code (65 atoms): 51 s on one H100.", "rev-vdW-DF2 points that relax a cluster, with the search for lower states (first steps chosen on PET-MAD-S v1.6.0, corrected to them), in the DFT code (65 atoms): 33 s on one H100."]}